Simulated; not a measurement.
{"material": "P-3m1 Ta₂C(01-11) on Pnma BiCuS₂(001)", "family": "metals on semiconductors and insulators", "design": {"substrate": "BiCuS2", "film": "Ta2C", "fit": 1}, "method": "One abrupt interface between two stoichiometric slabs in vacuum, at 0 K, with the film strained to the substrate. Indices are on the axes of each space group's standard setting. Each crystal was relaxed beforehand in r²SCAN+rVV10 in VASP. The learned potential PET-MAD ranked its faces and endings, and with D3 chose the arrangement, and but for magnetic metals and some other magnets set the film's thinning and inner displacements and each slab's far face, which DFT holds as they are. r²SCAN+rVV10 in our DFT code (PAW, 480 eV, dipole correction) relaxed up to 6 Å on each side of the interface, and the same atoms of each slab alone, for up to three pairs of endings. The values are those of the pair with the highest work of separation less the cost of its two cuts, which is the potential's less what the bare slabs gain in DFT. Band edges are those of the unstrained bulk crystals in HSE06, plus any spin–orbit shift, lined up by the atoms' potentials in each slab's middle, and followed to the interface along any field there. The spin–orbit shifts of BiCuS₂ are HSE06's own, on that build. They're how far the whole zone's edges move, against the mean potential, when the coupling is turned on.", "check_against_measurements": {"summary": "The barriers were compared with published measurements on 249 pairs, whatever face was measured and with a pair's two barriers related by its measured gap, and were 0.45 eV off for electrons and 0.53 for holes (root mean square), with the largest misses on wide gaps. Their differences between two substrates under one metal beat predicting none, though for electrons only narrowly without the gaps of over 5 eV, but those between two metals on one substrate didn't: they were 0.44 eV off against 0.38, though 70% of those measured at 0.2 eV or more had the right sign. The works were compared with those of 62 pairs, mostly from liquid drops on ceramics or glass and then raised by 28% (the median by which the solid metals' calculated surface energies exceed their liquids' measured surface tensions), and were 0.76 J/m² too high on average, most of all on nitrides, SiC and diamond, and their differences were worse than predicting none (1.04 against 0.54 J/m²). The dipole is unchecked. Where two metals' barriers were calculated to differ by 0.65 eV or more, the measured difference was typically a third of that, so a ranking of metals is the calculation's, and may not hold in real contacts. The 25 electron barriers that were calculated at 0.6 eV or less, with 1.5 eV or more for holes, were 0.5 eV too low on average. About a fifth of the library was added after this comparison: most of its magnets, ordered alloys and semimetals, every crystal of over 24 atoms, and those with Pr, Nd or a noble gas. Eleven electron barriers with those metals, seven of them Cr's, were then 0.77 eV off, or 0.43 without Cr on BN, which was 2.2 eV too low. Three more were stopped unfinished.", "properties": {"electron barrier": {"bar": "missed, with an error in a change of substrate of 0.63 eV, against a bar of 0.40 and 1.31 for predicting no change", "least_change_taken_as_resolved": "0.65 eV"}, "hole barrier": {"bar": "missed, with an error in a change of substrate of 0.80 eV, against a bar of 0.40 and 1.71 for predicting no change", "least_change_taken_as_resolved": "0.8 eV"}}, "failed": {"a barrier's change between two metals on one substrate": "an error of 0.44 eV, against a bar of 0.40 and 0.38 for predicting no change", "work of separation": "an error in a change of 1.04 J/m², against a bar of 0.45 and 0.54 for predicting no change"}}, "known_limit": "Against measurements of liquid metals on crystals with a gap, this method's works of separation did worse than predicting no change. They are those of ideal, clean faces, and can be many times the measured ones, above all on diamond, SiC and nitrides.", "warnings": ["Nothing tests how far the two crystals would react in time, or whether this interface could be grown. Other faces, endings or oxygen contents can give very different values."], "caution": "Some of these results are doubtful; see the notes after them.", "substrate": {"formula": "BiCuS2", "space_group": "Pnma", "lattice_lengths_A": [6.179, 3.892, 14.384], "face": "(001)", "cells_in_the_ending": 1, "outer_planes_before_relaxing": "CuS, S at 1.2 Å, Bi at 1.7 Å", "on_the_relaxed_bare_face": "each element's outermost atom lies at a depth of 0.0 Å for S, 0.7 Å for Cu and 1.7 Å for Bi", "hse06_gap_eV": 1.08, "r2scan_rvv10_gap_without_spin_orbit_coupling_eV": 0.73, "spin_orbit_coupling_included": true, "bare_ionisation_energy_eV": 6.0, "bare_electron_affinity_eV": 4.92}, "film": {"formula": "Ta2C", "space_group": "P-3m1", "lattice_lengths_A": [3.103, 3.103, 4.935], "face": "(01-11)", "cells_in_the_ending": 1, "outer_planes_before_relaxing": "TaC, Ta at 0.4 Å, TaC at 2.5 Å, Ta at 2.7 Å", "on_the_relaxed_bare_face": "each element's outermost atom lies at a depth of 0.0 Å for C and 0.1 Å for Ta", "note": "The lattice lengths are the unstrained crystal's, and the bare levels the strained film's.", "bare_work_function_eV": 4.55}, "fit": "4 cells of Ta₂C(01-11) on 3 of BiCuS₂(001), with [2-1-10] along [100], in 72.1 Å² and 156 atoms; the film is strained by +3.9% and −0.4% in the plane and −1.1% along its normal", "values": {"electron_barrier_eV": 0.19, "hole_barrier_eV": 0.89, "work_of_separation_J_per_m2": 2.44, "shortest_distance_across_A": 1.95, "interface_dipole_eV": -0.56}, "standard_errors": {}, "definitions": {"electron_barrier_eV": "The substrate's conduction edge less the Fermi level.", "hole_barrier_eV": "The Fermi level less the substrate's valence edge.", "work_of_separation_J_per_m2": "The energy to part the interface into two relaxed slabs, with the film still strained.", "shortest_distance_across_A": "The shortest distance between an atom of the substrate and one of the film.", "interface_dipole_eV": "How far joining raises the film's levels against the substrate's, from where a common vacuum level puts them."}, "search": ["the learned potential PET-MAD, with D3's dispersion, relaxed 32 placings, and has a work of separation of 2.56 J/m² for this one", "BiCuS₂ ends, before relaxing and in one cell of its face, in CuS, S at 1.2 Å, Bi at 1.7 Å", "Ta₂C ends, before relaxing and in one cell of its face, in TaC, Ta at 0.4 Å, TaC at 2.5 Å, Ta at 2.7 Å"], "other_endings": [], "bonding": "shortest distance across 1.95 Å (C–Cu, the film's atom first); contacts within 1.17 times their covalent radii and 0.7 Å of both atoms' shortest: C–Cu 2.8 per nm² at 1.95–1.97 Å, Ta–S 13.9 per nm² at 2.41–2.63 Å, Ta–Cu 4.2 per nm² at 2.76–2.82 Å, Ta–Bi 1.4 per nm² at 3.23 Å", "structure": {"cell_A": [[0.0, 6.179, 0.0], [-11.675, 0.0, 0.0], [0.0, 0.0, 51.84]], "symbols": "S Cu S Bi Bi S Cu S S Cu S Bi Bi S Cu S S Cu S Bi Bi S Cu S S Cu S Bi Bi S Cu S S Cu S Bi Bi S Cu S S Cu S Bi Bi S Cu S S Cu S Bi Bi S Cu S S Cu S Bi Bi S Cu S S Cu S Bi Bi S Cu S S Cu S Bi Bi S Cu S S Cu S Bi Bi S Cu S S Cu S Bi Bi S Cu S Ta C Ta Ta C Ta Ta C Ta Ta C Ta Ta C Ta Ta C Ta Ta C Ta Ta C Ta Ta C Ta Ta C Ta Ta C Ta Ta C Ta Ta C Ta Ta C Ta Ta C Ta Ta C Ta Ta C Ta Ta C Ta Ta C Ta Ta C Ta", "substrate_atoms": 96, "positions_from_the_learned_potential_A": [[-4.86, 5.33, 6.54], [-4.86, 1.26, 7.23], [-6.81, 2.24, 7.72], [-6.81, 4.76, 8.24], [-4.87, 1.47, 10.22], [-4.86, 3.98, 10.69], [-6.81, 4.66, 11.75], [-6.81, 0.75, 11.87], [-6.81, 3.84, 13.89], [-6.81, 1.57, 14.0], [-4.86, 0.85, 15.05], [-4.86, 4.52, 15.58], [-6.81, 1.66, 17.36], [-6.81, 5.32, 17.9], [-4.86, 4.61, 18.95], [-4.86, 2.34, 19.06], [-4.86, 5.42, 21.08], [-4.86, 1.52, 21.19], [-6.81, 2.24, 22.24], [-6.81, 4.75, 22.78], [-4.86, 1.43, 24.55], [-4.86, 3.94, 25.09], [-6.81, 4.66, 26.14], [-6.81, 0.75, 26.25], [-6.81, 3.84, 28.27], [-6.81, 1.57, 28.38], [-4.83, 0.92, 29.49], [-4.8, 4.49, 29.97], [-7.67, 1.6, 31.6], [-7.05, 5.33, 32.25], [-5.93, 4.37, 33.89], [-5.21, 2.36, 33.16], [-0.97, 5.33, 6.54], [-0.97, 1.26, 7.23], [-2.92, 2.24, 7.72], [-2.92, 4.76, 8.24], [-0.98, 1.47, 10.22], [-0.97, 3.98, 10.69], [-2.92, 4.66, 11.75], [-2.92, 0.75, 11.87], [-2.92, 3.84, 13.89], [-2.92, 1.57, 14.0], [-0.97, 0.85, 15.05], [-0.97, 4.52, 15.58], [-2.92, 1.66, 17.36], [-2.92, 5.32, 17.9], [-0.97, 4.61, 18.95], [-0.97, 2.34, 19.06], [-0.97, 5.42, 21.08], [-0.97, 1.52, 21.19], [-2.92, 2.24, 22.24], [-2.92, 4.75, 22.78], [-0.97, 1.43, 24.55], [-0.97, 3.94, 25.09], [-2.92, 4.66, 26.14], [-2.92, 0.75, 26.25], [-2.92, 3.84, 28.27], [-2.92, 1.57, 28.38], [-0.97, 0.89, 29.46], [-0.99, 4.57, 29.99], [-3.21, 1.85, 31.52], [-2.46, 5.78, 34.27], [-0.11, 5.59, 33.96], [-2.25, 2.7, 34.26], [-8.76, 5.33, 6.54], [-8.75, 1.26, 7.23], [-10.7, 2.24, 7.72], [-10.7, 4.76, 8.24], [-8.76, 1.47, 10.22], [-8.76, 3.98, 10.69], [-10.7, 4.66, 11.75], [-10.7, 0.75, 11.87], [-10.7, 3.84, 13.89], [-10.7, 1.57, 14.0], [-8.76, 0.85, 15.05], [-8.76, 4.52, 15.58], [-10.7, 1.66, 17.36], [-10.7, 5.32, 17.9], [-8.76, 4.61, 18.95], [-8.76, 2.34, 19.06], [-8.76, 5.42, 21.08], [-8.76, 1.52, 21.19], [-10.7, 2.24, 22.24], [-10.7, 4.75, 22.78], [-8.76, 1.43, 24.55], [-8.76, 3.94, 25.09], [-10.7, 4.66, 26.14], [-10.7, 0.75, 26.25], [-10.7, 3.84, 28.27], [-10.7, 1.57, 28.38], [-8.74, 0.74, 29.26], [-8.78, 4.39, 29.94], [-10.64, 1.48, 32.56], [-10.7, 5.01, 32.14], [-8.84, 5.5, 33.77], [-8.76, 2.98, 34.28], [-6.9, 1.12, 45.23], [-11.26, 1.12, 45.3], [-9.75, 2.67, 45.01], [-11.4, 1.12, 42.99], [-9.83, 2.67, 42.9], [-8.26, 1.13, 42.73], [-10.07, 2.67, 40.72], [-8.49, 1.14, 40.55], [-6.92, 2.7, 40.39], [-8.73, 1.14, 38.37], [-7.13, 2.69, 38.25], [-11.4, 2.69, 38.1], [-7.27, 2.65, 36.14], [-5.79, 4.26, 35.85], [-10.07, 1.18, 35.63], [-1.06, 5.75, 45.23], [-5.42, 5.76, 45.3], [-3.91, 1.12, 45.01], [-5.56, 5.76, 42.99], [-4.0, 1.13, 42.9], [-2.42, 5.77, 42.73], [-4.23, 1.12, 40.72], [-2.66, 5.77, 40.55], [-1.08, 1.15, 40.39], [-2.87, 5.78, 38.36], [-1.31, 1.15, 38.19], [-5.55, 1.15, 38.11], [-1.42, 1.16, 35.99], [-11.53, 2.7, 35.91], [-4.29, 5.8, 35.86], [-6.9, 4.21, 45.23], [-11.26, 4.21, 45.3], [-9.75, 5.76, 45.01], [-11.4, 4.21, 42.99], [-9.83, 5.76, 42.9], [-8.26, 4.22, 42.73], [-10.07, 5.75, 40.72], [-8.49, 4.23, 40.55], [-6.92, 5.79, 40.39], [-8.72, 4.23, 38.39], [-7.14, 5.78, 38.21], [-11.42, 5.79, 38.1], [-7.31, 5.8, 36.1], [-5.8, 1.11, 35.9], [-10.09, 4.27, 35.86], [-1.06, 2.66, 45.23], [-5.42, 2.67, 45.3], [-3.91, 4.21, 45.01], [-5.56, 2.67, 42.99], [-4.0, 4.22, 42.9], [-2.42, 2.68, 42.73], [-4.23, 4.21, 40.72], [-2.66, 2.68, 40.55], [-1.08, 4.24, 40.39], [-2.88, 2.68, 38.35], [-1.3, 4.23, 38.2], [-5.56, 4.23, 38.09], [-1.43, 4.22, 36.02], [-11.55, 5.8, 35.9], [-4.37, 2.66, 35.58]], "relaxed_positions_A": [[-4.86, 5.33, 6.54], [-4.86, 1.26, 7.23], [-6.81, 2.24, 7.72], [-6.81, 4.76, 8.24], [-4.87, 1.47, 10.22], [-4.86, 3.98, 10.69], [-6.81, 4.66, 11.75], [-6.81, 0.75, 11.87], [-6.81, 3.84, 13.89], [-6.81, 1.57, 14.0], [-4.86, 0.85, 15.05], [-4.86, 4.52, 15.58], [-6.81, 1.66, 17.36], [-6.81, 5.32, 17.9], [-4.86, 4.61, 18.95], [-4.86, 2.34, 19.06], [-4.86, 5.42, 21.08], [-4.86, 1.52, 21.19], [-6.81, 2.24, 22.24], [-6.81, 4.75, 22.78], [-4.86, 1.43, 24.55], [-4.86, 3.94, 25.09], [-6.81, 4.66, 26.14], [-6.81, 0.75, 26.25], [-6.81, 3.84, 28.27], [-6.81, 1.57, 28.38], [-4.84, 0.92, 29.48], [-4.79, 4.52, 29.97], [-7.64, 1.6, 31.67], [-7.03, 5.33, 32.29], [-5.88, 4.38, 33.9], [-5.17, 2.34, 33.18], [-0.97, 5.33, 6.54], [-0.97, 1.26, 7.23], [-2.92, 2.24, 7.72], [-2.92, 4.76, 8.24], [-0.98, 1.47, 10.22], [-0.97, 3.98, 10.69], [-2.92, 4.66, 11.75], [-2.92, 0.75, 11.87], [-2.92, 3.84, 13.89], [-2.92, 1.57, 14.0], [-0.97, 0.85, 15.05], [-0.97, 4.52, 15.58], [-2.92, 1.66, 17.36], [-2.92, 5.32, 17.9], [-0.97, 4.61, 18.95], [-0.97, 2.34, 19.06], [-0.97, 5.42, 21.08], [-0.97, 1.52, 21.19], [-2.92, 2.24, 22.24], [-2.92, 4.75, 22.78], [-0.97, 1.43, 24.55], [-0.97, 3.94, 25.09], [-2.92, 4.66, 26.14], [-2.92, 0.75, 26.25], [-2.92, 3.84, 28.27], [-2.92, 1.57, 28.38], [-0.97, 0.9, 29.45], [-0.98, 4.57, 29.99], [-3.17, 1.71, 31.51], [-2.45, 5.77, 34.3], [-0.04, 5.64, 33.99], [-2.22, 2.7, 34.27], [-8.76, 5.33, 6.54], [-8.75, 1.26, 7.23], [-10.7, 2.24, 7.72], [-10.7, 4.76, 8.24], [-8.76, 1.47, 10.22], [-8.76, 3.98, 10.69], [-10.7, 4.66, 11.75], [-10.7, 0.75, 11.87], [-10.7, 3.84, 13.89], [-10.7, 1.57, 14.0], [-8.76, 0.85, 15.05], [-8.76, 4.52, 15.58], [-10.7, 1.66, 17.36], [-10.7, 5.32, 17.9], [-8.76, 4.61, 18.95], [-8.76, 2.34, 19.06], [-8.76, 5.42, 21.08], [-8.76, 1.52, 21.19], [-10.7, 2.24, 22.24], [-10.7, 4.75, 22.78], [-8.76, 1.43, 24.55], [-8.76, 3.94, 25.09], [-10.7, 4.66, 26.14], [-10.7, 0.75, 26.25], [-10.7, 3.84, 28.27], [-10.7, 1.57, 28.38], [-8.74, 0.75, 29.32], [-8.76, 4.4, 29.94], [-10.64, 1.52, 32.52], [-10.75, 5.06, 32.1], [-8.83, 5.65, 33.8], [-8.75, 3.0, 34.28], [-6.92, 1.11, 45.26], [-11.27, 1.12, 45.33], [-9.76, 2.66, 45.04], [-11.42, 1.12, 43.02], [-9.85, 2.67, 42.93], [-8.27, 1.13, 42.76], [-10.08, 2.66, 40.75], [-8.51, 1.13, 40.58], [-6.93, 2.69, 40.42], [-8.72, 1.14, 38.4], [-7.14, 2.69, 38.27], [-11.39, 2.69, 38.12], [-7.26, 2.64, 36.16], [-5.77, 4.23, 35.87], [-10.05, 1.18, 35.69], [-1.08, 5.75, 45.26], [-5.43, 5.75, 45.33], [-3.93, 1.12, 45.04], [-5.58, 5.75, 43.02], [-4.01, 1.12, 42.93], [-2.44, 5.76, 42.76], [-4.24, 1.11, 40.75], [-2.67, 5.76, 40.58], [-1.1, 1.15, 40.42], [-2.85, 5.77, 38.4], [-1.29, 1.15, 38.22], [-5.55, 1.15, 38.15], [-1.41, 1.17, 36.01], [-11.51, 2.71, 35.95], [-4.27, 5.8, 35.9], [-6.92, 4.2, 45.26], [-11.27, 4.2, 45.33], [-9.76, 5.75, 45.04], [-11.42, 4.21, 43.02], [-9.85, 5.76, 42.93], [-8.27, 4.22, 42.76], [-10.08, 5.75, 40.75], [-8.51, 4.22, 40.58], [-6.93, 5.78, 40.42], [-8.71, 4.23, 38.41], [-7.12, 5.77, 38.24], [-11.39, 5.8, 38.12], [-7.27, 5.79, 36.1], [-5.78, 1.12, 35.91], [-10.07, 4.27, 35.85], [-1.08, 2.66, 45.26], [-5.43, 2.66, 45.33], [-3.93, 4.21, 45.04], [-5.58, 2.66, 43.02], [-4.01, 4.21, 42.93], [-2.44, 2.67, 42.76], [-4.24, 4.2, 40.75], [-2.67, 2.68, 40.58], [-1.1, 4.24, 40.42], [-2.87, 2.68, 38.37], [-1.28, 4.24, 38.23], [-5.56, 4.21, 38.11], [-1.42, 4.23, 36.04], [-11.54, 5.8, 35.92], [-4.32, 2.64, 35.59]], "largest_force_eV_per_A": 0.047}, "notes_on_the_results": {"warnings": ["The joined cell has rearranged, moving an atom of S in BiCuS₂ by 2.1 Å, and another search could end elsewhere.", "The crystals have begun to react or mix, and the values include that. These atoms have lost at least half of their shortest bonds to their own crystal, and are bonded to the other: 1 S of BiCuS₂ (from Bi to Ta) and 1 S of BiCuS₂ (from Cu to Ta).", "The comparison with measurements had no search of the whole zone, and took every spin–orbit shift from r²SCAN, so it doesn't test how the edges of BiCuS₂ are found here."]}, "run_times": ["structure search with the learned potential PET-MAD and D3 (156 atoms): 250 s on 16 vCPUs (Intel Xeon).", "r²SCAN+rVV10 potentials and edges of a bulk crystal in our DFT code (16 atoms): 9 s on 16 vCPUs (AMD EPYC).", "HSE06 band edges of a bulk crystal in our DFT code (16 atoms): 8 s on 60 vCPUs (AMD EPYC).", "r²SCAN+rVV10 relaxation of a slab in our DFT code, 3 runs (60 to 156 atoms): 68 to 626 s each on 16 vCPUs (AMD EPYC, Intel Xeon).", "r²SCAN+rVV10 single point of a slab in our DFT code (156 atoms): 302 s on 60 vCPUs (AMD EPYC).", "r²SCAN+rVV10 single point of a slab in our DFT code, 2 runs (60 to 96 atoms): 50 to 105 s each on 16 vCPUs (AMD EPYC, Intel Xeon).", "HSE06 band edges of BiCuS₂, at listed points and over the zone, in our DFT code (16 atoms): 25 s on 16 vCPUs (AMD EPYC).", "HSE06 band edges of BiCuS₂ over the zone, without and with spin–orbit coupling, each started from r²SCAN, in our DFT code (16 atoms): 782 s on 16 vCPUs (Intel Xeon)."]}